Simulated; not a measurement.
{"material": "P6₃/mmc Hf(10-11) on P4₁2₁2 TeO₂(100)", "family": "metals on semiconductors and insulators", "design": {"substrate": "TeO2", "film": "Hf", "fit": 1}, "method": "Our DFT code. r²SCAN+rVV10 with PAW at 480 eV and a dipole correction, on two stoichiometric slabs that meet at one interface, in vacuum. A metal's slab is about 12 Å thick, and another's about 18 to 22 Å, or less in the densest crystals. The learned potential PET-MAD, with D3, thins the strained film, relaxes each slab's far face, and searches the placings of a few stored endings. It moves a magnetic metal, and some other magnets, only as a whole, and those thin as a usual metal does. For up to three pairs of endings, DFT then relaxes up to 6 Å on each side of the interface, with the rest of the film rigid, and the same atoms of each slab alone. The values are those of the pair with the highest work of separation less the cost of its two cuts, which is the potential's less what the bare slabs gain in DFT. Band edges are the unstrained bulk crystals' in HSE06, plus spin–orbit shifts from r²SCAN in VASP where an element is as heavy as Cu (in a magnet, only with Se, Br, Te or I). They are lined up by the atoms' potentials in each slab's middle, and followed to the interface along any field there. Where a metal's carriers enter r²SCAN's own bands, they are read just behind the relaxed atoms. The crystals were relaxed once beforehand in VASP's r²SCAN+rVV10, and PET-MAD ranked their faces.", "check_against_measurements": {"summary": "The barriers were compared with published measurements on 249 pairs, whatever face was measured and with a pair's two barriers related by its measured gap, and were 0.45 eV off for electrons and 0.53 for holes (root mean square), with the largest misses on wide gaps. Their differences between two substrates under one metal beat predicting none, though for electrons only narrowly without the gaps of over 5 eV, but those between two metals on one substrate didn't: they were 0.44 eV off against 0.38, though 70% of those measured at 0.2 eV or more had the right sign. The works were compared with those of 62 pairs, mostly from liquid drops on ceramics or glass and then raised by 28% (the median by which the solid metals' calculated surface energies exceed their liquids' measured surface tensions), and were 0.76 J/m² too high on average, most of all on nitrides, SiC and diamond, and their differences were worse than predicting none (1.04 against 0.54 J/m²). The dipole is unchecked. Where two metals' barriers were calculated to differ by 0.65 eV or more, the measured difference was typically a third of that, so a ranking of metals is the calculation's, and may not hold in real contacts. The 25 electron barriers that were calculated at 0.6 eV or less, with 1.5 eV or more for holes, were 0.5 eV too low on average. About a fifth of the library was added after this comparison: most of its magnets, ordered alloys and semimetals, every crystal of over 24 atoms, and those with Pr, Nd or a noble gas. Eleven electron barriers with those metals, seven of them Cr's, were then 0.77 eV off, or 0.43 without Cr on BN, which was 2.2 eV too low. Three more were stopped unfinished.", "properties": {"electron barrier": {"bar": "missed, with an error in a change of substrate of 0.63 eV, against a bar of 0.40 and 1.31 for predicting no change", "least_change_taken_as_resolved": "0.65 eV"}, "hole barrier": {"bar": "missed, with an error in a change of substrate of 0.80 eV, against a bar of 0.40 and 1.71 for predicting no change", "least_change_taken_as_resolved": "0.8 eV"}}, "failed": {"a barrier's change between two metals on one substrate": "an error of 0.44 eV, against a bar of 0.40 and 0.38 for predicting no change", "work of separation": "an error in a change of 1.04 J/m², against a bar of 0.45 and 0.54 for predicting no change"}}, "known_limit": "Against measurements of liquid metals on crystals with a gap, this method's works of separation did worse than predicting no change. They are those of ideal, clean faces, and can be many times the measured ones, above all on diamond, SiC and nitrides.", "no_result": "In the learned potential PET-MAD the two crystals' atoms mix at once, so the search found no abrupt interface.", "run_times": ["HSE06 band edges of a bulk crystal in our DFT code (12 atoms): 10 s on 16 vCPUs (AMD EPYC).", "r²SCAN+rVV10 potentials and edges of a bulk crystal in our DFT code (12 atoms): 5 s on 16 vCPUs (AMD EPYC)."]}